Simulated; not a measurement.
{"formula": "Bi3IrO7", "space_group": "P-1", "property": "Bader charges", "method": {"name": "r²SCAN, with Bader's analysis of the density", "program": "our DFT code", "known_error": "In our tests on over 100 crystals, our DFT code's and VASP's mean charges of an element differed by 0.01 e in the median, and by about 0.3 e at most, in perchlorates, where our DFT code's match a calculation with all the electrons."}, "notes": ["Sites are numbered by element in the order of the structure's list, and are given only where an element's atoms differ by 0.05 e or more.", "A Bader charge is not an oxidation state: in a salt it's usually smaller, and in an alloy it also counts how the atoms share the space.", "Our own script averages the atoms' charges, and gives any maximum of the density on a bond between two like atoms of a non-metal or metalloid to those atoms.", "Electrons between the atoms, as in an electride, count as an atom's unless the density has a maximum there.", "The values leave out spin–orbit coupling.", "The remaining notes are on the crystal's structure and ground state.", "The ground state's band edges weren't searched for again with spin–orbit coupling, so its gap with that may be too wide. The ground state's two gaps alone don't show whether spin–orbit coupling has inverted the bands.", "Without a U, r²SCAN can turn an insulating oxide or halide with moments into a metal.", "The magnetic orders were compared without spin–orbit coupling, which is strong on Ir, and can change which is lowest.", "r²SCAN can give a metal moments that are too large, or that the real one lacks, and can choose the wrong order."], "caution": "The crystal's structure or ground state is in some doubt; see the notes after the results.", "structure": {"cell": {"a": 6.477, "b": 7.038, "c": 7.475, "alpha": 74.51, "beta": 89.76, "gamma": 76.76}, "sites": [["Bi", "2i", 0.2409, 0.5589, 0.3595], ["Bi", "2i", 0.2655, 0.5009, 0.873], ["Bi", "2i", 0.4729, 0.0064, 0.2543], ["Ir", "1a", 0, 0, 0], ["Ir", "1b", 0, 0, 0.5], ["O", "2i", 0.0941, 0.923, 0.2691], ["O", "2i", 0.116, 0.7062, 0.6064], ["O", "2i", 0.1256, 0.7059, 0.0434], ["O", "2i", 0.2748, 0.0586, 0.9531], ["O", "2i", 0.2777, 0.0552, 0.5161], ["O", "2i", 0.4691, 0.3621, 0.175], ["O", "2i", 0.4762, 0.3376, 0.652]], "relaxed_in": "r²SCAN", "starting_structure": "a guess, made by putting other elements into another crystal's structure, and relaxing or resizing it with learned potentials"}, "values": {"mean_charges_e": {"Bi": 1.97, "Ir": 2.02, "O": -1.13}, "charges_of_unlike_sites_e": {"Bi1": 1.91, "Bi2": 1.93, "Bi3": 2.07, "O1": -1.02, "O2": -1.13, "O3": -1.14, "O4": -1.07, "O5": -1.08, "O6": -1.24, "O7": -1.24}, "mean_basin_volumes_Å3": {"Bi": 18.6, "Ir": 11.9, "O": 13.1}}, "ground_state": {"method": "r²SCAN", "program": "our DFT code", "energy_above_hull_meV_per_atom": 0, "magnetic_order": "antiferromagnetic"}, "notes_on_the_results": {"notes": ["The remaining notes are on the crystal's structure and ground state.", "Learned potentials relaxed some other structures of this formula and put them higher, and DFT didn't calculate them, so one may still be lower."]}, "run_times": {"this_property": ["Our DFT code, r²SCAN single point with Bader charges (44 atoms, 144 k-points, spin-polarised): 3.5 min on 16 vCPUs (AMD EPYC)."]}}